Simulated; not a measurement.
{"material": "R3m InSe(0001) on F-43m InP(111)B", "family": "junctions of semiconductors and insulators", "design": {"substrate": "InP", "film": "InSe R3m", "fit": 1}, "method": "One abrupt interface between two stoichiometric slabs in vacuum, at 0 K, with the film strained to the substrate. Indices are on the axes of each space group's standard setting. Each crystal was relaxed beforehand in r²SCAN+rVV10 in VASP. The learned potential PET-MAD ranked its faces and endings, and with D3 chose the arrangement, and but for magnetic metals and some other magnets set the film's thinning and inner displacements and each slab's far face, which DFT holds as they are. r²SCAN+rVV10 in our DFT code (PAW, 480 eV, dipole correction) relaxed up to 6 Å on each side of the interface, and the same atoms of each slab alone, for up to three pairs of endings. The values are those of the pair with the highest work of separation less the cost of its two cuts, which is the potential's less what the bare slabs gain in DFT. Band edges are those of the unstrained bulk crystals in HSE06, plus any spin–orbit shift from r²SCAN in VASP, lined up by the atoms' potentials in each slab's middle, and followed to the interface along any field there.", "check_against_measurements": {"summary": "The valence offsets were compared with published measurements on 103 pairs, whatever face was measured, and the conduction offsets on 40, many of them derived from measured gaps. They were 0.91 and 0.93 eV off (root mean square). Half of the valence offsets were within 0.38 eV, but 19 missed by over 1 eV, and the worst by 3.9 eV. Sorted afterwards, those with a face that is said to be made neutral by a partly filled plane, or with a warning of a field, did no better than predicting no change, and those with a gap of over 6 eV were about 1.2 eV off. The work and the dipole are unchecked. About a fifth of the library was added after this comparison: most of its magnets, ordered alloys and semimetals, every crystal of over 24 atoms, and those with Pr, Nd or a noble gas.", "properties": {"valence offset": {"bar": "missed, with a mean error in a change of 0.92 eV, against a bar of 0.35 and 1.76 for predicting no change", "least_change_taken_as_resolved": "0.95 eV"}, "conduction offset": {"bar": "missed, with a mean error in a change of 0.70 eV, against a bar of 0.35 and 1.42 for predicting no change", "least_change_taken_as_resolved": "0.95 eV"}}}, "known_limit": "Our DFT code often warns that a k-mesh, which is shifted off Γ, lacks the crystal's symmetry. For 107 bulk crystals with that warning, the HSE06 gaps were within 0.1 eV of VASP's. Its effect on the slabs is untested.", "warnings": ["Nothing tests how far the two crystals would react in time, or whether this interface could be grown. Other faces, endings or oxygen contents can give very different values."], "caution": "Some of these results are doubtful; see the notes after them.", "substrate": {"formula": "InP", "space_group": "F-43m", "lattice_lengths_A": [5.886, 5.886, 5.886], "face": "(111)B", "cells_in_the_ending": 4, "outer_planes_before_relaxing": "In, P₄ at 2.5 Å", "on_the_relaxed_bare_face": "each element's outermost atom lies at a depth of 0.0 Å for In and 1.0 Å for P", "hse06_gap_eV": 1.38, "r2scan_rvv10_gap_without_spin_orbit_coupling_eV": 1.06, "spin_orbit_coupling_included": true, "bare_ionisation_energy_eV": 5.09, "bare_electron_affinity_eV": 3.71}, "film": {"formula": "InSe", "space_group": "R3m", "lattice_lengths_A": [4.022, 4.022, 25.297], "face": "(0001)", "cells_in_the_ending": 1, "outer_planes_before_relaxing": "Se, In at 1.3 Å", "on_the_relaxed_bare_face": "each element's outermost atom lies at a depth of 0.0 Å for Se and 1.2 Å for In", "note": "The lattice lengths are the unstrained crystal's, and the bare levels the strained film's.", "hse06_gap_eV": 1.12, "r2scan_rvv10_gap_without_spin_orbit_coupling_eV": 0.8, "spin_orbit_coupling_included": true, "bare_ionisation_energy_eV": 5.73, "bare_electron_affinity_eV": 4.6}, "fit": "4 cells of InSe(0001) on 4 of InP(111)B, with [11-20] along [10-1], in 60.0 Å² and 104 atoms; the film is strained by +3.5% and +3.5% in the plane and −2.5% along its normal", "values": {"valence_offset_eV": -0.9, "conduction_offset_eV": -1.16, "work_of_separation_J_per_m2": 0.35, "shortest_distance_across_A": 2.68, "interface_dipole_eV": -0.27, "alignment": "staggered (type II), with the lower conduction edge in InSe and the higher valence edge in InP"}, "standard_errors": {"valence_offset_eV": 0.2, "conduction_offset_eV": 0.2, "interface_dipole_eV": 0.2}, "definitions": {"valence_offset_eV": "The film's valence edge less the substrate's.", "conduction_offset_eV": "The film's conduction edge less the substrate's.", "work_of_separation_J_per_m2": "The energy to part the interface into two relaxed slabs, with the film still strained.", "shortest_distance_across_A": "The shortest distance between an atom of the substrate and one of the film.", "interface_dipole_eV": "How far joining raises the film's levels against the substrate's, from where a common vacuum level puts them.", "standard_errors": "Rough allowances for tied endings, a field in a slab, charge in r²SCAN's bands or a semimetal's gap on the k-mesh. They aren't statistical, and leave out the method's own error."}, "search": ["the learned potential PET-MAD, with D3's dispersion, relaxed 32 placings of 2 pairs of endings, and has a work of separation of 0.39 J/m² for this one", "InP(111)B is made neutral by a partly filled outer plane, and ends, before relaxing and in 4 cells of its face, in In, P₄ at 2.5 Å", "InSe ends, before relaxing and in one cell of its face, in Se, In at 1.3 Å"], "other_endings": ["in the same DFT with InP ending in P₃, In₄ at 0.8 Å, which ranks 0.22 J/m² behind: valence offset +0.46 eV, conduction offset +0.20 eV, dipole −0.17 eV and work of separation 0.26 J/m², with a bare ionisation energy of 6.36 eV for InP and Se–P nearest across (its joined cell's furthest atom, of In, moved 0.47 Å; less sure, for next to no gap in the joined cell and states deep in a bare slab's gap)"], "bonding": "shortest distance across 2.68 Å (Se–In, the film's atom first); contacts within 1.17 times their covalent radii and 0.7 Å of both atoms' shortest: Se–In 1.7 per nm² at 2.68 Å", "structure": {"cell_A": [[8.324, 0.0, 0.0], [-4.162, 7.209, 0.0], [0.0, 0.0, 60.48]], "symbols": "In In In P P P P In In In In P P P P In In In In P P P P In In In In P P P P In In In In P P P P In In In In P P P P In In In In P P P P In Se In In Se Se In In Se Se In In Se Se In In Se Se In In Se Se In In Se Se In In Se Se In In Se Se In In Se Se In In Se Se In In Se Se In In Se", "substrate_atoms": 56, "positions_from_the_learned_potential_A": [[2.25, 5.92, 7.39], [4.17, 2.57, 7.39], [-2.22, 5.92, 7.39], [-1.82, 3.46, 7.5], [0.01, 0.29, 7.5], [1.84, 3.46, 7.5], [0.01, 7.2, 7.57], [0.01, 0.02, 10.09], [-2.06, 3.59, 10.09], [0.01, 7.21, 10.18], [2.07, 3.6, 10.09], [0.01, 4.8, 10.98], [2.08, 1.21, 10.98], [4.17, 4.81, 10.96], [6.26, 1.2, 10.98], [2.08, 1.2, 13.52], [-0.0, 4.81, 13.52], [6.24, 1.2, 13.52], [4.16, 4.81, 13.52], [2.08, 6.01, 14.37], [4.16, 2.4, 14.37], [-2.08, 6.01, 14.37], [0.0, 2.4, 14.37], [4.16, 2.4, 16.92], [2.08, 6.01, 16.92], [-0.0, 2.4, 16.92], [-2.08, 6.01, 16.92], [0.0, 0.0, 17.77], [-2.08, 3.6, 17.77], [4.16, 0.0, 17.77], [2.08, 3.6, 17.77], [-2.08, 3.6, 20.32], [-0.0, 0.0, 20.32], [2.08, 3.6, 20.32], [4.16, 0.0, 20.32], [2.08, 1.2, 21.17], [-0.0, 4.81, 21.17], [6.24, 1.2, 21.17], [4.16, 4.81, 21.17], [0.0, 4.81, 23.71], [2.08, 1.2, 23.71], [4.16, 4.81, 23.71], [6.24, 1.2, 23.71], [4.16, 2.4, 24.48], [2.07, 6.01, 24.48], [0.0, 2.4, 24.75], [-2.08, 6.01, 24.47], [1.93, 6.08, 27.01], [4.15, 2.25, 27.0], [-1.96, 6.09, 27.0], [-0.01, 2.4, 27.48], [6.09, 3.68, 27.95], [4.15, 7.05, 27.95], [2.21, 3.68, 27.96], [-0.01, 7.21, 28.14], [4.15, 4.81, 29.26], [2.06, 3.65, 53.09], [2.06, 6.05, 51.9], [2.05, 6.04, 49.1], [6.22, 3.64, 47.9], [2.05, 6.04, 44.86], [-0.03, 4.84, 43.67], [-0.03, 4.84, 40.87], [2.05, 6.04, 39.68], [-0.03, 4.84, 36.63], [4.14, 0.03, 35.4], [-0.02, 0.23, 32.68], [-0.02, 4.84, 31.34], [-2.1, 3.65, 53.09], [-2.1, 6.05, 51.9], [-2.11, 6.04, 49.1], [2.05, 3.64, 47.9], [-2.11, 6.04, 44.86], [4.14, 4.84, 43.67], [4.14, 4.84, 40.87], [-2.11, 6.04, 39.68], [4.14, 4.84, 36.63], [-0.03, 0.05, 35.47], [4.14, 0.03, 32.57], [4.14, 4.84, 31.88], [4.14, 0.04, 53.09], [4.14, 2.45, 51.9], [4.14, 2.44, 49.1], [8.3, 0.04, 47.9], [4.14, 2.44, 44.86], [2.06, 1.24, 43.67], [2.05, 1.24, 40.87], [4.14, 2.44, 39.68], [2.05, 1.23, 36.63], [2.04, 3.63, 35.47], [-1.92, 3.54, 32.68], [2.06, 1.23, 31.34], [-0.02, 0.04, 53.09], [-0.02, 2.45, 51.9], [-0.03, 2.44, 49.1], [4.14, 0.04, 47.9], [-0.03, 2.44, 44.86], [6.22, 1.24, 43.67], [6.22, 1.24, 40.87], [-0.03, 2.44, 39.68], [6.22, 1.23, 36.63], [-2.09, 3.63, 35.47], [1.89, 3.53, 32.68], [6.23, 1.23, 31.34]], "relaxed_positions_A": [[2.25, 5.92, 7.39], [4.17, 2.57, 7.39], [-2.22, 5.92, 7.39], [-1.82, 3.46, 7.5], [0.01, 0.29, 7.5], [1.84, 3.46, 7.5], [0.01, 7.2, 7.57], [0.01, 0.02, 10.09], [-2.06, 3.59, 10.09], [0.01, 7.21, 10.18], [2.07, 3.6, 10.09], [0.01, 4.8, 10.98], [2.08, 1.21, 10.98], [4.17, 4.81, 10.96], [6.26, 1.2, 10.98], [2.08, 1.2, 13.52], [0.0, 4.81, 13.52], [6.24, 1.2, 13.52], [4.16, 4.81, 13.52], [2.08, 6.01, 14.37], [4.16, 2.4, 14.37], [-2.08, 6.01, 14.37], [0.0, 2.4, 14.37], [4.16, 2.4, 16.92], [2.08, 6.01, 16.92], [0.0, 2.4, 16.92], [-2.08, 6.01, 16.92], [0.0, 0.0, 17.77], [-2.08, 3.6, 17.77], [4.16, 0.0, 17.77], [2.08, 3.6, 17.77], [-2.08, 3.6, 20.32], [0.0, 0.0, 20.32], [2.08, 3.6, 20.32], [4.16, 0.0, 20.32], [2.08, 1.2, 21.17], [0.0, 4.81, 21.17], [6.24, 1.2, 21.17], [4.16, 4.81, 21.17], [0.0, 4.81, 23.71], [2.08, 1.2, 23.71], [4.16, 4.81, 23.71], [6.24, 1.2, 23.71], [4.16, 2.4, 24.5], [2.07, 6.01, 24.5], [-0.0, 2.4, 24.75], [-2.07, 6.01, 24.5], [1.94, 6.09, 27.02], [4.15, 2.24, 27.02], [-1.95, 6.09, 27.02], [-0.02, 2.42, 27.43], [6.1, 3.69, 27.99], [4.16, 7.08, 27.98], [2.19, 3.67, 27.98], [-0.0, 7.21, 28.2], [4.13, 4.82, 29.21], [2.06, 3.65, 53.06], [2.06, 6.05, 51.87], [2.05, 6.04, 49.07], [6.22, 3.64, 47.87], [2.05, 6.04, 44.83], [-0.03, 4.84, 43.63], [-0.03, 4.84, 40.84], [2.05, 6.04, 39.65], [-0.03, 4.84, 36.6], [4.13, 0.03, 35.37], [-0.03, 0.23, 32.65], [-0.03, 4.84, 31.32], [-2.1, 3.65, 53.06], [-2.1, 6.05, 51.87], [-2.11, 6.04, 49.07], [2.05, 3.64, 47.87], [-2.11, 6.04, 44.83], [4.14, 4.84, 43.63], [4.13, 4.84, 40.84], [-2.11, 6.04, 39.65], [4.13, 4.84, 36.6], [-0.03, 0.05, 35.44], [4.13, 0.03, 32.53], [4.14, 4.83, 31.89], [4.14, 0.04, 53.06], [4.14, 2.45, 51.87], [4.13, 2.44, 49.07], [8.3, 0.04, 47.87], [4.13, 2.44, 44.83], [2.05, 1.23, 43.63], [2.05, 1.24, 40.84], [4.13, 2.44, 39.65], [2.05, 1.23, 36.6], [2.04, 3.63, 35.44], [-1.93, 3.53, 32.65], [2.05, 1.24, 31.32], [-0.02, 0.04, 53.06], [-0.02, 2.45, 51.87], [-0.03, 2.44, 49.07], [4.13, 0.04, 47.87], [-0.03, 2.44, 44.83], [6.22, 1.23, 43.63], [6.22, 1.24, 40.84], [-0.03, 2.44, 39.65], [6.22, 1.23, 36.6], [-2.09, 3.63, 35.44], [1.88, 3.54, 32.65], [6.22, 1.23, 31.32]], "largest_force_eV_per_A": 0.012}, "notes_on_the_results": {"warnings": ["The slab of InP carries a field, by which its levels are put 0.13 eV higher at the interface than in its middle. The values are less sure for that.", "Alone, the slab of InP has states deep in its gap, as a face that isn't fully reconstructed does. Its bare levels, the dipole and the work may therefore be far from a real surface's, and so may the line-up where the crystals hardly bond.", "The slab of InSe carries a field, by which its levels are put 0.15 eV lower at the interface than in its middle. The values are less sure for that.", "In r²SCAN's narrower gaps the two crystals' bands overlap, so charge that passes between them may make the offsets too small.", "The joined cell has rearranged, moving an atom of In in InP by 2.7 Å, and another search could end elsewhere.", "Alone, the slab of InP has rearranged, moving an atom of In by 2.7 Å. Its bare levels are that slab's, and the work is measured against it."]}, "run_times": ["structure search with the learned potential PET-MAD and D3 (104 atoms): 203 s on 16 vCPUs (AMD EPYC).", "r²SCAN+rVV10 potentials and edges of a bulk crystal in our DFT code, 2 runs (2 to 4 atoms): 8 to 13 s each on 16 vCPUs (Intel Xeon).", "HSE06 band edges of a bulk crystal in our DFT code, 2 runs (2 to 4 atoms): 13 to 19 s each on 16 vCPUs (AMD EPYC, Intel Xeon).", "r²SCAN+rVV10 relaxation of a slab in our DFT code, 5 runs (48 to 104 atoms): 23 to 137 s each on 16 vCPUs (AMD EPYC).", "r²SCAN+rVV10 single point of a slab in our DFT code, 5 runs (48 to 104 atoms): 40 to 205 s each on 16 vCPUs (AMD EPYC)."]}